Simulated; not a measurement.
{"property": "nucleation of a metal on a surface: a small cluster, flat against heaped", "metal": "Ir", "atoms": 5, "substrate": "bare IrO₂(110)", "series": ["Ir clusters on bare IrO₂(110), by the number of atoms", "Clusters of 5 atoms on bare IrO₂(110), by the metal", "Clusters of 5 Ir atoms, by the substrate"], "slab": "The slab was cut from the bulk crystal, with 3 trilayers. The lowest is held at the bulk's places. Its cell has 108 atoms. This thin slab shears by about 0.2 Å across its rows, which a thick one may not.", "method": "Plane-wave PAW DFT, with a dipole correction, a 3×3 k-mesh and 0.15 eV of Gaussian smearing, from which the energies are extrapolated to none. r²SCAN+rVV10 (cutoff 570 eV) chose the structures. RPBE (510 eV) and PBEsol (510 eV) relaxed those again wherever they give a value, with no wider search. All are on r²SCAN+rVV10's lattice. In the DFT code each final energy had a search for lower electronic states with collinear spins, which doesn't try every magnetic order. There is no spin–orbit, zero-point or thermal term, and no vibrations were calculated. The free atom is in each method's lowest state, which needn't be the real atom's.", "search": "The learned potentials PET-MAD-S v1.6.0 and PET-OMat-S v1.0.0 (with D3) and a third one relaxed 490 random, grown and altered starts, and any that split or came within 4.3 Å of its periodic image was dropped. r²SCAN+rVV10 at 450 eV on a 2×2 k-mesh shifted off Γ began to relax 20 of their low structures, and went on with 4, of which 2 had the full settings. A potential also chose some of the relaxations' steps, but every structure here ends on DFT's own forces (at most 0.06 eV/Å, or 0.08 in the other relaxed methods).", "definitions": "A cluster is heaped if an atom sits on top of others, or stands over 1.2 Å above one and clearly further from the slab, so an upright one counts. Any other is called flat, and can be tilted, puckered or even three-dimensional. Either may be a saddle. One under which a bond of the slab has parted counts apart, as reacted. Reactions, alloying and defects weren't searched for. But for their difference, the energies are of the lower of flat and heaped, and a positive binding is a gain.", "known_errors": "This method missed our own marks against measurements. In r²SCAN+rVV10, dimers' binding on metals had a median error of 47% (0.09 eV; always guessing the measured median gives 34%), too strong in 6 of 14, with the right sign in 10 of 11 changes over 0.1 eV. Lone atoms' binding, nearly all on metals, had a median error of 26% (0.53 eV; always guessing the measured median gives 15%), too strong in 21 of 26, with the right sign in 48 of 62 changes over 0.1 eV. Whether the flat cluster of six is the lower gave the observed wetting in 50 of 59 pairs, and wrongly said 'wets' in 9 and 'does not wet' in 0, while guessing that metals alone are wetted gets 50. No nitride, silica or passivated face was among these. A search of twice the effort from another seed, on 25 random pairs of this sort, ended over 0.1 eV lower for 8 of 129 structures and as much higher for 1 (by at most 1.2 eV, or 11% of that one's binding against free atoms). It found 6 forms that the first hadn't, and missed 3. With a denser mesh (and a metal one layer thicker) or a wider sheet, the binding per atom of 12 clusters of four against free atoms moved by at most 0.09 eV (2%). Heaped less flat moved by at most 0.11 eV (10% of its mean size), but for one case whose new search missed the lowest heap, by 2.0 eV.", "doubts": ["Some of these results are doubtful; see the notes after them."], "energies_eV": {"heaped less flat, for the whole cluster (positive if flat is lower)": {"r²SCAN+rVV10": -0.98, "RPBE": -1.24, "PBEsol": -1.18}, "binding per atom, against lone adatoms": {"r²SCAN+rVV10": 1.72, "RPBE": 1.71, "PBEsol": 2.03}, "binding of the last atom, against a lone adatom": {"r²SCAN+rVV10": 2.32, "RPBE": 2.63, "PBEsol": 2.77}, "energy per atom over the bulk metal": {"r²SCAN+rVV10": 1.46, "RPBE": 1.37, "PBEsol": 1.62}, "binding per atom, against free atoms": {"r²SCAN+rVV10": 6.12, "RPBE": 5.16, "PBEsol": 6.75}, "binding against two clusters, of 3 and 2 atoms": {"r²SCAN+rVV10": 3.09, "RPBE": 3.15, "PBEsol": 3.59}}, "agreement_on_the_sign": {"heaped less flat, for the whole cluster (positive if flat is lower)": "all 3 methods agree", "binding per atom, against lone adatoms": "all 3 methods agree"}, "structures_in_r²SCAN+rVV10": {"surface_cell_ang": [[11.4, 0.0], [-4.37, 10.52]], "flat": {"shape": "planar", "raised_atoms": 0, "distances_between_neighbours_ang": [2.34, 2.4, 2.4, 2.49, 2.5], "each_atom's_nearest_in_the_slab_ang": ["O 1.97", "O 2.03", "O 2.10", "O 2.12", "O 1.95"], "heights_over_the_clean_slab's_highest_atom_but_H_ang": [1.14, 1.0, 1.1, 0.96, 0.98], "largest_move_of_a_slab_atom_but_H_ang": 0.46, "bader_charge_e": 1.69, "atoms'_Hirshfeld_moments_muB": [0.7, 0.8, 0.7, 0.6, 0.7], "moment_of_the_cell_muB": 3.6, "work_function_eV": 5.22, "binding_within_the_cluster_lifted_off_and_frozen_eV": 16.36, "binding_of_that_frozen_cluster_to_the_slab_eV": 13.24, "distance_to_its_periodic_image_ang": 5.8, "atoms_from_its_middle_ang": ["Ir 1.04 1.17 0.10", "Ir -2.13 0.15 -0.03", "Ir -1.01 2.28 0.06", "Ir 0.07 -1.02 -0.07", "Ir 2.03 -2.57 -0.06"], "nearest_slab_atoms_ang": ["O 1.51 -4.26 -0.89", "O 2.29 2.31 -0.91", "O -3.64 -0.87 -0.92", "O -0.38 4.03 -0.89", "O -1.00 -2.60 -1.01", "Ir 3.17 -1.93 -2.17", "Ir 0.60 -0.15 -2.38", "Ir -2.00 1.57 -2.25", "O 1.22 -2.04 -2.65", "O -1.37 -0.29 -2.69", "O -0.03 1.73 -2.53", "O -2.70 3.48 -2.03", "O 2.59 -0.04 -2.19", "Ir -2.46 -1.90 -2.23", "O 3.89 -3.81 -2.14", "Ir 0.14 -3.66 -2.25", "O -4.02 1.47 -2.20", "Ir 1.03 3.35 -2.21"]}, "heaped": {"shape": "three-dimensional", "raised_atoms": 1, "distances_between_neighbours_ang": [2.43, 2.43, 2.44, 2.44, 2.5, 2.5, 2.51, 2.51], "each_atom's_nearest_in_the_slab_ang": ["O 4.34", "O 1.99", "O 1.99", "O 1.99", "O 1.99"], "heights_over_the_clean_slab's_highest_atom_but_H_ang": [2.93, 1.11, 1.12, 1.11, 1.12], "largest_move_of_a_slab_atom_but_H_ang": 0.37, "bader_charge_e": 1.58, "atoms'_Hirshfeld_moments_muB": [-0.1, 0.5, 0.5, 0.5, 0.5], "moment_of_the_cell_muB": 1.3, "work_function_eV": 4.79, "binding_within_the_cluster_lifted_off_and_frozen_eV": 17.72, "binding_of_that_frozen_cluster_to_the_slab_eV": 12.87, "distance_to_its_periodic_image_ang": 8.0, "atoms_from_its_middle_ang": ["Ir 0.00 0.00 1.45", "Ir -1.69 -0.33 -0.37", "Ir 1.69 0.34 -0.36", "Ir 0.34 -1.69 -0.37", "Ir -0.34 1.69 -0.36"], "nearest_slab_atoms_ang": ["O -0.29 -3.27 -1.39", "O -2.91 -1.53 -1.39", "O 0.30 3.28 -1.38", "O 2.91 1.53 -1.38", "Ir 1.32 -0.87 -2.70", "Ir -1.31 0.88 -2.70", "O 0.67 1.00 -2.96", "O -0.66 -0.99 -2.99", "O 3.33 -0.78 -2.61", "O -2.00 2.78 -2.61", "O 2.00 -2.78 -2.67", "O -3.33 0.78 -2.67", "Ir -1.74 -2.61 -2.69", "Ir 1.74 2.61 -2.68"]}}, "lone_adatom": {"binding_against_the_free_atom_eV": {"r²SCAN+rVV10": 4.4, "RPBE": 3.45, "PBEsol": 4.73}, "in_r²SCAN+rVV10": {"each_atom's_nearest_in_the_slab_ang": ["O 1.91"], "heights_over_the_clean_slab's_highest_atom_but_H_ang": [0.95], "largest_move_of_a_slab_atom_but_H_ang": 0.56, "bader_charge_e": 0.43, "atoms'_Hirshfeld_moments_muB": [1.2], "moment_of_the_cell_muB": 0.1, "work_function_eV": 5.6}}, "free_atom's_unpaired_electrons": {"r²SCAN+rVV10": 3.0, "RPBE": 3.0, "PBEsol": 3.0}, "bulk_metal_cohesive_energy_eV": {"r²SCAN+rVV10": 7.58, "RPBE": 6.53, "PBEsol": 8.38}, "clean_slab_in_r²SCAN+rVV10": {"work_function_eV": 6.09}, "other_runs": "Those of the lone adatom, the clean slab and the other references are in this pair's record of two atoms, and each smaller cluster's in its own.", "notes_on_the_results": {"doubts": ["Under the lone adatom, a slab atom over 4.5 Å away moved by 0.6 Å, so its energy may include a change of the surface itself.", "Under the flat cluster of 4, a slab atom over 4.5 Å away moved by 0.5 Å, so its energy may include a change of the surface itself."]}, "run_times": ["relaxations with a learned potential, and not DFT, 5 runs (113 atoms): 1 to 33 s each on one shared H100.", "search for a cluster's structures on the learned potential PET-MAD-S v1.6.0 (113 atoms): 1,132 s on 8 vCPUs (AMD EPYC).", "search for a cluster's structures on the learned potential PET-OMat-S v1.0.0 (113 atoms): 582 s on 8 vCPUs (AMD EPYC).", "r²SCAN+rVV10 points of a first look at a cluster, in the DFT code, 13 runs (113 atoms): 144 to 1,552 s each on 16 vCPUs (AMD EPYC, Intel Xeon, Intel Xeon 6975P-C).", "r²SCAN+rVV10 points of a first look at a cluster (first steps chosen on PET-MAD-S v1.6.0, corrected to them), in the DFT code, 3 runs (113 atoms): 222 to 367 s each on 16 vCPUs (AMD EPYC, Intel Xeon).", "r²SCAN+rVV10 points of a first look at a cluster (first steps chosen on PET-OMat-S v1.0.0, corrected to them), in the DFT code, 4 runs (113 atoms): 214 to 545 s each on 16 vCPUs (AMD EPYC, Intel Xeon).", "r²SCAN+rVV10 points that relax a cluster (first steps chosen on PET-MAD-S v1.6.0, corrected to them), in the DFT code, 2 runs (113 atoms): 147 to 292 s each on 16 vCPUs (AMD EPYC 9755, Intel Xeon).", "r²SCAN+rVV10 points that relax a cluster (first steps chosen on PET-OMat-S v1.0.0, corrected to them), in the DFT code, 2 runs (113 atoms): 450 to 685 s each on 16 vCPUs (Intel Xeon, Intel Xeon 6975P-C).", "r²SCAN+rVV10 points that relax a cluster, with the search for lower states (first steps chosen on PET-MAD-S v1.6.0, corrected to them), in the DFT code, 2 runs (113 atoms): 2,888 to 3,070 s each on 32 vCPUs (AMD EPYC 9755, Intel Xeon).", "RPBE points that relax a cluster, with the search for lower states (first steps chosen on PET-MAD-S v1.6.0, corrected to them), in the DFT code, 2 runs (113 atoms): 473 to 593 s each on 32 vCPUs (AMD EPYC, Intel Xeon).", "PBEsol points that relax a cluster, with the search for lower states (first steps chosen on PET-MAD-S v1.6.0, corrected to them), in the DFT code, 2 runs (113 atoms): 323 to 912 s each on 32 vCPUs (AMD EPYC, Intel Xeon).", "r²SCAN+rVV10 single points of a cluster lifted off its slab, with the search for lower states, in the DFT code, 2 runs (5 atoms): 845 to 1,237 s each on 8 vCPUs (AMD EPYC)."]}